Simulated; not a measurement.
{"material": "Fm-3m TbAs(100) on Pnma BaCeO₃(010)", "family": "metals on semiconductors and insulators", "design": {"substrate": "BaCeO3", "film": "TbAs", "fit": 1}, "method": "One abrupt interface between two stoichiometric slabs in vacuum, at 0 K, with the film strained to the substrate. Indices are on the axes of each space group's standard setting. Each crystal was relaxed beforehand in r²SCAN+rVV10 in VASP. The learned potential PET-MAD ranked its faces and endings, and with D3 chose the arrangement, and but for magnetic metals and some other magnets set the film's thinning and inner displacements and each slab's far face, which DFT holds as they are. r²SCAN+rVV10 in our DFT code (PAW, 480 eV, dipole correction) relaxed up to 6 Å on each side of the interface, and the same atoms of each slab alone, for up to three pairs of endings. The values are those of the pair with the highest work of separation less the cost of its two cuts, which is the potential's less what the bare slabs gain in DFT. Band edges are those of the unstrained bulk crystals in HSE06, plus any spin–orbit shift from r²SCAN in VASP, lined up by the atoms' potentials in each slab's middle, and followed to the interface along any field there.", "check_against_measurements": {"summary": "The barriers were compared with published measurements on 249 pairs, whatever face was measured and with a pair's two barriers related by its measured gap, and were 0.45 eV off for electrons and 0.53 for holes (root mean square), with the largest misses on wide gaps. Their differences between two substrates under one metal beat predicting none, though for electrons only narrowly without the gaps of over 5 eV, but those between two metals on one substrate didn't: they were 0.44 eV off against 0.38, though 70% of those measured at 0.2 eV or more had the right sign. The works were compared with those of 62 pairs, mostly from liquid drops on ceramics or glass and then raised by 28% (the median by which the solid metals' calculated surface energies exceed their liquids' measured surface tensions), and were 0.76 J/m² too high on average, most of all on nitrides, SiC and diamond, and their differences were worse than predicting none (1.04 against 0.54 J/m²). The dipole is unchecked. Where two metals' barriers were calculated to differ by 0.65 eV or more, the measured difference was typically a third of that, so a ranking of metals is the calculation's, and may not hold in real contacts. The 25 electron barriers that were calculated at 0.6 eV or less, with 1.5 eV or more for holes, were 0.5 eV too low on average. About a fifth of the library was added after this comparison: most of its magnets, ordered alloys and semimetals, every crystal of over 24 atoms, and those with Pr, Nd or a noble gas. Eleven electron barriers with those metals, seven of them Cr's, were then 0.77 eV off, or 0.43 without Cr on BN, which was 2.2 eV too low. Three more were stopped unfinished.", "properties": {"electron barrier": {"bar": "missed, with an error in a change of substrate of 0.63 eV, against a bar of 0.40 and 1.31 for predicting no change", "least_change_taken_as_resolved": "0.65 eV"}, "hole barrier": {"bar": "missed, with an error in a change of substrate of 0.80 eV, against a bar of 0.40 and 1.71 for predicting no change", "least_change_taken_as_resolved": "0.8 eV"}}, "failed": {"a barrier's change between two metals on one substrate": "an error of 0.44 eV, against a bar of 0.40 and 0.38 for predicting no change", "work of separation": "an error in a change of 1.04 J/m², against a bar of 0.45 and 0.54 for predicting no change"}}, "known_limit": "Against measurements of liquid metals on crystals with a gap, this method's works of separation did worse than predicting no change. They are those of ideal, clean faces, and can be many times the measured ones, above all on diamond, SiC and nitrides. Where our DFT code holds a lanthanide's 4f shell in the core, it uses pslibrary's PAW files with an added f projector. That projector was set by agreement with VASP, so a repeat in VASP isn't wholly independent.", "warnings": ["The 4f electrons of Tb are held in the core, as for a trivalent atom, by pslibrary's PAW files with an added f projector that was set by agreement with VASP.", "Nothing tests how far the two crystals would react in time, or whether this interface could be grown. Other faces, endings or oxygen contents can give very different values."], "caution": "Some of these results are doubtful; see the notes after them.", "substrate": {"formula": "BaCeO3", "space_group": "Pnma", "lattice_lengths_A": [6.209, 8.765, 6.233], "face": "(010)", "cells_in_the_ending": 1, "outer_planes_before_relaxing": "O₂, Ce₂ at 0.4 Å, O₂ at 0.7 Å, Ba₂O₂ at 2.6 Å", "on_the_relaxed_bare_face": "each element's outermost atom lies at a depth of 0.0 Å for O, 0.1 Å for Ce and 2.1 Å for Ba", "hse06_gap_eV": 3.9, "r2scan_rvv10_gap_without_spin_orbit_coupling_eV": 2.53, "spin_orbit_coupling_included": true, "bare_ionisation_energy_eV": 4.85, "bare_electron_affinity_eV": 0.95}, "film": {"formula": "TbAs", "space_group": "Fm-3m", "lattice_lengths_A": [5.824, 5.824, 5.824], "face": "(100)", "cells_in_the_ending": 1, "outer_planes_before_relaxing": "TbAs, TbAs at 2.9 Å", "on_the_relaxed_bare_face": "each element's outermost atom lies at a depth of 0.0 Å for As and 0.2 Å for Tb", "note": "The lattice lengths are the unstrained crystal's, and the bare levels the strained film's.", "bare_work_function_eV": 3.99}, "fit": "5 cells of TbAs(100) on 2 of BaCeO₃(010), with [031] along [10-1], in 77.4 Å² and 140 atoms; the film is strained by −4.3% and −4.6% in the plane and +1.1% along its normal", "values": {"electron_barrier_eV": 1.12, "hole_barrier_eV": 2.78, "work_of_separation_J_per_m2": 0.97, "shortest_distance_across_A": 2.24, "interface_dipole_eV": 1.92}, "standard_errors": {}, "definitions": {"electron_barrier_eV": "The substrate's conduction edge less the Fermi level.", "hole_barrier_eV": "The Fermi level less the substrate's valence edge.", "work_of_separation_J_per_m2": "The energy to part the interface into two relaxed slabs, with the film still strained.", "shortest_distance_across_A": "The shortest distance between an atom of the substrate and one of the film.", "interface_dipole_eV": "How far joining raises the film's levels against the substrate's, from where a common vacuum level puts them."}, "search": ["the learned potential PET-MAD, with D3's dispersion, relaxed 32 placings of 2 pairs of endings, and has a work of separation of 1.18 J/m² for this one", "BaCeO₃ ends, before relaxing and in one cell of its face, in O₂, Ce₂ at 0.4 Å, O₂ at 0.7 Å, Ba₂O₂ at 2.6 Å", "TbAs ends, before relaxing and in one cell of its face, in TbAs, TbAs at 2.9 Å", "the potential has no spin, and was given Y in place of Tb"], "other_endings": ["in the same DFT with BaCeO₃ ending in Ba₂O₂, O₂ at 1.8 Å, Ce₂ at 2.2 Å, O₂ at 2.6 Å, which ranks 0.20 J/m² behind: electron barrier 1.10 eV, hole barrier 2.80 eV, dipole +2.30 eV and work of separation 0.79 J/m², with a bare ionisation energy of 4.49 eV for BaCeO₃ and Tb–O nearest across (its joined cell's furthest atom, of Tb, moved 0.72 Å; less sure, for a field in a slab)"], "bonding": "shortest distance across 2.24 Å (Tb–O, the film's atom first); contacts within 1.17 times their covalent radii and 0.7 Å of both atoms' shortest: Tb–O 3.9 per nm² at 2.24–2.26 Å, As–Ce 7.8 per nm² at 3.08–3.77 Å, Tb–Ce 2.6 per nm² at 3.57 Å", "structure": {"cell_A": [[6.209, 6.233, 0.0], [-6.209, 6.233, 0.0], [0.0, 0.0, 44.8]], "symbols": "Ba Ba O O O O Ce Ce O O Ba Ba O O O O Ce Ce O O Ba Ba O O O O Ce Ce O O Ba Ba O O O O Ce Ce O O Ba Ba O O O O Ce Ce O O Ba Ba O O O O Ce Ce O O Ba Ba O O O O Ce Ce O O Ba Ba O O O O Ce Ce O O Ba Ba O O O O Ce Ce O O Ba Ba O O O O Ce Ce O O Tb As Tb As Tb As Tb As Tb As Tb As Tb As Tb As Tb As Tb As Tb As Tb As Tb As Tb As Tb As Tb As Tb As Tb As Tb As Tb As", "substrate_atoms": 100, "positions_from_the_learned_potential_A": [[-0.24, 9.5, 6.65], [-3.34, 6.08, 6.65], [3.32, 3.58, 6.61], [0.22, 5.77, 6.61], [-1.91, 7.43, 8.36], [1.2, 1.92, 8.36], [-0.01, 0.03, 8.7], [-3.12, 9.32, 8.7], [1.95, 5.04, 8.97], [-1.16, 10.54, 8.96], [0.15, 3.14, 10.96], [3.26, 6.21, 10.96], [-3.23, 8.87, 10.93], [-0.13, 6.71, 10.92], [-1.37, 10.73, 12.76], [1.74, 4.86, 12.76], [-3.1, 9.35, 13.14], [0.0, 0.0, 13.14], [1.37, 1.74, 13.51], [-1.74, 7.61, 13.51], [-0.14, 9.31, 15.33], [-3.24, 6.27, 15.33], [3.21, 3.61, 15.33], [0.1, 5.74, 15.33], [-1.74, 7.61, 17.14], [1.37, 1.74, 17.14], [0.0, 0.0, 17.52], [-3.1, 9.35, 17.52], [1.74, 4.86, 17.89], [-1.37, 10.73, 17.89], [0.14, 3.16, 19.71], [3.24, 6.19, 19.71], [-3.21, 8.85, 19.71], [-0.1, 6.73, 19.71], [-1.37, 10.73, 21.53], [1.74, 4.86, 21.53], [-3.08, 9.36, 21.89], [-6.19, 6.24, 21.91], [1.4, 1.73, 22.3], [-1.74, 7.61, 22.13], [-0.07, 9.23, 24.11], [-3.13, 6.35, 24.07], [3.48, 3.54, 24.13], [-0.4, 5.82, 24.13], [-1.59, 7.78, 25.91], [1.57, 1.65, 25.76], [0.04, 0.11, 26.22], [3.1, 3.21, 26.25], [1.51, 4.66, 25.79], [4.39, 5.17, 26.84], [-0.24, 3.27, 6.65], [2.87, 6.08, 6.65], [-2.89, 3.58, 6.61], [0.22, 12.0, 6.61], [4.3, 7.43, 8.36], [1.2, 8.15, 8.36], [-0.01, 6.26, 8.7], [3.09, 9.32, 8.7], [-4.26, 5.04, 8.97], [-1.16, 4.3, 8.96], [0.15, 9.37, 10.96], [-2.95, 6.21, 10.96], [2.98, 8.87, 10.93], [-0.13, 0.48, 10.92], [-1.37, 4.49, 12.76], [-4.47, 4.86, 12.76], [3.1, 9.35, 13.14], [-0.0, 6.23, 13.14], [1.37, 7.97, 13.51], [4.47, 7.61, 13.51], [-0.14, 3.08, 15.33], [2.97, 6.27, 15.33], [-3.0, 3.61, 15.33], [0.1, 11.97, 15.33], [4.47, 7.61, 17.14], [1.37, 7.97, 17.14], [-0.0, 6.23, 17.52], [3.1, 9.35, 17.52], [-4.47, 4.86, 17.89], [-1.37, 4.49, 17.89], [0.14, 9.39, 19.71], [-2.97, 6.19, 19.71], [3.0, 8.85, 19.71], [-0.1, 0.5, 19.71], [-1.37, 4.49, 21.53], [-4.47, 4.86, 21.53], [-3.09, 3.11, 21.91], [-0.0, 6.23, 21.89], [1.38, 7.94, 22.27], [4.49, 7.62, 22.23], [-0.09, 3.15, 24.14], [3.08, 6.2, 24.13], [-3.14, 3.66, 24.16], [0.09, 11.91, 24.16], [4.63, 7.77, 25.65], [1.47, 7.69, 25.76], [-0.07, 6.13, 26.25], [3.01, 9.22, 26.22], [1.53, 10.89, 26.92], [-1.34, 4.14, 26.85], [2.78, 8.39, 38.02], [1.54, 10.88, 38.19], [1.54, 10.88, 35.2], [2.78, 8.39, 35.17], [2.82, 8.41, 32.2], [-0.93, 3.4, 32.23], [1.53, 10.89, 29.11], [2.81, 8.38, 29.22], [0.29, 0.91, 38.02], [-0.95, 3.4, 38.19], [-0.95, 3.4, 35.2], [0.29, 0.91, 35.17], [0.25, 0.89, 32.2], [-3.45, 8.38, 32.35], [-0.95, 3.52, 28.92], [0.25, 0.94, 29.22], [1.54, 4.65, 38.02], [0.3, 7.14, 38.19], [0.3, 7.14, 35.2], [1.54, 4.65, 35.17], [1.54, 4.65, 32.23], [4.0, 5.9, 32.23], [0.32, 7.18, 29.59], [1.53, 4.66, 29.2], [-0.95, 9.64, 38.02], [4.02, 5.9, 38.19], [4.02, 5.9, 35.2], [-0.95, 9.64, 35.17], [-0.95, 9.68, 32.25], [1.53, 10.89, 32.24], [4.02, 5.79, 28.91], [-0.98, 9.57, 29.38], [-2.19, 5.9, 38.02], [-3.43, 8.39, 38.19], [-3.43, 8.39, 35.2], [-2.19, 5.9, 35.17], [-2.19, 5.86, 32.25], [0.31, 7.16, 32.35], [-3.46, 8.37, 29.59], [-2.16, 5.98, 29.38]], "relaxed_positions_A": [[-0.24, 9.5, 6.65], [-3.34, 6.08, 6.65], [3.32, 3.58, 6.61], [0.22, 5.77, 6.61], [-1.91, 7.43, 8.36], [1.2, 1.92, 8.36], [-0.01, 0.03, 8.7], [-3.12, 9.32, 8.7], [1.95, 5.04, 8.97], [-1.16, 10.54, 8.96], [0.15, 3.14, 10.96], [3.26, 6.21, 10.96], [-3.23, 8.87, 10.93], [-0.13, 6.71, 10.92], [-1.37, 10.73, 12.76], [1.74, 4.86, 12.76], [-3.1, 9.35, 13.14], [0.0, 0.0, 13.14], [1.37, 1.74, 13.51], [-1.74, 7.61, 13.51], [-0.14, 9.31, 15.33], [-3.24, 6.27, 15.33], [3.21, 3.61, 15.33], [0.1, 5.74, 15.33], [-1.74, 7.61, 17.14], [1.37, 1.74, 17.14], [0.0, 0.0, 17.52], [-3.1, 9.35, 17.52], [1.74, 4.86, 17.89], [-1.37, 10.73, 17.89], [0.14, 3.16, 19.71], [3.24, 6.19, 19.71], [-3.21, 8.85, 19.71], [-0.1, 6.73, 19.71], [-1.37, 10.73, 21.53], [1.74, 4.86, 21.53], [-3.08, 9.35, 21.88], [-6.19, 6.24, 21.91], [1.4, 1.73, 22.28], [-1.73, 7.62, 22.12], [-0.06, 9.23, 24.1], [-3.15, 6.35, 24.06], [3.48, 3.53, 24.12], [-0.41, 5.83, 24.11], [-1.59, 7.78, 25.9], [1.56, 1.65, 25.73], [0.03, 0.11, 26.21], [3.1, 3.22, 26.22], [1.51, 4.66, 25.76], [4.36, 5.15, 26.8], [-0.24, 3.27, 6.65], [2.87, 6.08, 6.65], [-2.89, 3.58, 6.61], [0.22, 12.0, 6.61], [4.3, 7.43, 8.36], [1.2, 8.15, 8.36], [-0.01, 6.26, 8.7], [3.09, 9.32, 8.7], [-4.26, 5.04, 8.97], [-1.16, 4.3, 8.96], [0.15, 9.37, 10.96], [-2.95, 6.21, 10.96], [2.98, 8.87, 10.93], [-0.13, 0.48, 10.92], [-1.37, 4.49, 12.76], [-4.47, 4.86, 12.76], [3.1, 9.35, 13.14], [0.0, 6.23, 13.14], [1.37, 7.97, 13.51], [4.47, 7.61, 13.51], [-0.14, 3.08, 15.33], [2.97, 6.27, 15.33], [-3.0, 3.61, 15.33], [0.1, 11.97, 15.33], [4.47, 7.61, 17.14], [1.37, 7.97, 17.14], [0.0, 6.23, 17.52], [3.1, 9.35, 17.52], [-4.47, 4.86, 17.89], [-1.37, 4.49, 17.89], [0.14, 9.39, 19.71], [-2.97, 6.19, 19.71], [3.0, 8.85, 19.71], [-0.1, 0.5, 19.71], [-1.37, 4.49, 21.53], [-4.47, 4.86, 21.53], [-3.1, 3.11, 21.9], [-0.0, 6.23, 21.88], [1.39, 7.94, 22.25], [4.5, 7.63, 22.22], [-0.1, 3.14, 24.13], [3.09, 6.21, 24.13], [-3.14, 3.65, 24.14], [0.07, 11.92, 24.14], [4.62, 7.77, 25.65], [1.47, 7.69, 25.73], [-0.08, 6.12, 26.22], [3.01, 9.23, 26.21], [1.52, 10.89, 26.87], [-1.32, 4.17, 26.81], [2.77, 8.4, 38.03], [1.53, 10.89, 38.2], [1.53, 10.89, 35.21], [2.77, 8.4, 35.18], [2.81, 8.42, 32.21], [-0.94, 3.41, 32.2], [1.53, 10.89, 29.11], [2.79, 8.38, 29.16], [0.29, 0.92, 38.03], [-0.95, 3.41, 38.2], [-0.95, 3.41, 35.21], [0.29, 0.92, 35.18], [0.25, 0.9, 32.21], [-3.45, 8.39, 32.35], [-0.96, 3.51, 28.93], [0.27, 0.94, 29.16], [1.53, 4.66, 38.03], [0.29, 7.15, 38.2], [0.29, 7.15, 35.21], [1.53, 4.66, 35.18], [1.53, 4.66, 32.26], [4.0, 5.91, 32.2], [0.31, 7.17, 29.62], [1.53, 4.66, 29.11], [-0.95, 9.65, 38.03], [4.01, 5.91, 38.2], [4.01, 5.91, 35.21], [-0.95, 9.65, 35.18], [-0.95, 9.68, 32.26], [1.53, 10.89, 32.23], [4.01, 5.81, 28.93], [-0.98, 9.56, 29.33], [-2.2, 5.91, 38.03], [-3.44, 8.4, 38.2], [-3.44, 8.4, 35.21], [-2.2, 5.91, 35.18], [-2.2, 5.87, 32.26], [0.3, 7.16, 32.35], [-3.46, 8.39, 29.62], [-2.17, 5.99, 29.33]], "largest_force_eV_per_A": 0.056}, "notes_on_the_results": {"warnings": ["TbAs has few states at its Fermi level, which its faces, strain or doping can therefore move, and it's calculated without spin–orbit coupling."]}, "run_times": ["structure search with the learned potential PET-MAD and D3 (140 atoms): 316 s on 16 vCPUs (AMD EPYC).", "r²SCAN+rVV10 potentials and edges of a bulk crystal in our DFT code (20 atoms): 60 s on 16 vCPUs (Intel Xeon).", "HSE06 band edges of a bulk crystal in our DFT code (20 atoms): 95 s on 60 vCPUs (AMD EPYC).", "r²SCAN+rVV10 relaxation of a slab in our DFT code, 6 runs (100 to 140 atoms): 2,224 to 6,136 s each on 16 vCPUs (Intel Xeon).", "r²SCAN+rVV10 single point of a slab in our DFT code, 2 runs (140 atoms): 6,823 to 18,931 s each on 60 vCPUs (Intel Xeon).", "r²SCAN+rVV10 single point of a slab in our DFT code, 2 runs (100 atoms): 7,279 to 7,763 s each on 16 vCPUs (Intel Xeon).", "r²SCAN+rVV10 relaxation of a slab in our DFT code (40 atoms): 41 s on 16 vCPUs (Intel Xeon).", "r²SCAN+rVV10 single point of a slab in our DFT code (40 atoms): 137 s on 16 vCPUs (Intel Xeon)."]}